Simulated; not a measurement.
{"material": "amorphous Si₆₆Al₁₉Ti₉Mg₆ oxide", "family": "silicate, aluminate and oxynitride glasses", "design": {"Al": 19, "Mg": 6, "Sr": 0, "La": 0, "Y": 0, "Sc": 0, "Ta": 0, "Ti": 9, "nitrogen": 0}, "nominal_atomic_percent": {"Si": 23.2, "Al": 6.68, "Ti": 3.16, "Mg": 2.11, "O": 64.85}, "method": "One small cell of this glass, which a learned potential quenched from the melt. r²SCAN in the DFT code relaxed the atoms without spin, in a cell whose volume the potential had set, and HSE06 was run on the result. A gap lies between a cell's highest filled and lowest empty levels at Γ, so tail and defect states count. The formation energy is from the elements' crystals and O₂ and N₂ molecules, with no correction. The quench is many orders of magnitude faster than any real melt's, and the glass has no hydrogen or pores, so a deposited film may be denser or lighter. This composition may crystallise or unmix when it is really melted.", "check_against_measurements": "None of these values has been checked against measurements.", "atoms_in_the_cell": {"Al": 6, "Mg": 2, "O": 53, "Si": 19, "Ti": 2}, "shows_crystalline_order": false, "formation_energy_ev_per_atom": -2.958, "r2scan_gap_ev": 3.423, "hse06_gap_ev": 4.769, "relaxation": {"converged": true, "steps": 8, "energy_change_ev": -0.169, "largest_force_left_ev_per_angstrom": 0.035}, "structure_from_the_learned_potential": {"cubic_cell_side_angstrom": 10.598, "positions_angstrom": {"Al": [[6.144, 2.822, 4.845], [1.095, 2.727, 0.331], [10.028, 2.082, 9.05], [8.294, 2.302, 0.837], [2.41, 5.66, 1.157], [7.068, 8.56, 4.946]], "Mg": [[8.822, 9.735, 2.0], [1.325, 10.455, 7.799]], "O": [[4.404, 0.203, 7.292], [9.278, 10.425, 3.961], [4.627, 2.306, 5.623], [3.662, 3.276, 8.219], [8.383, 4.781, 3.412], [8.714, 2.854, 8.303], [1.687, 1.167, 0.712], [7.519, 3.658, 5.654], [10.572, 6.323, 7.307], [9.9, 2.508, 0.168], [7.677, 6.206, 7.353], [1.554, 4.195, 6.898], [9.404, 2.461, 4.209], [10.598, 9.701, 0.844], [7.029, 9.132, 3.218], [9.312, 8.37, 8.82], [0.305, 7.947, 3.809], [1.753, 6.814, 10.588], [3.005, 0.202, 5.064], [8.445, 9.796, 10.584], [4.149, 5.642, 1.099], [1.738, 4.128, 0.89], [10.072, 4.661, 5.395], [2.62, 9.289, 0.662], [5.356, 4.944, 6.721], [6.149, 3.566, 8.817], [10.189, 0.357, 8.881], [4.468, 10.19, 3.058], [6.51, 9.662, 6.138], [6.343, 6.993, 5.163], [1.982, 6.234, 2.719], [2.881, 8.302, 4.205], [1.731, 10.268, 2.898], [6.977, 1.342, 4.311], [1.647, 6.249, 5.316], [5.896, 3.842, 3.437], [8.404, 1.101, 2.08], [6.112, 10.201, 0.971], [5.776, 7.234, 10.275], [6.75, 1.349, 7.432], [4.283, 5.587, 8.968], [7.291, 1.478, 10.035], [1.058, 9.065, 9.241], [5.454, 7.439, 7.589], [2.267, 1.575, 7.0], [3.506, 8.152, 9.085], [6.655, 6.009, 1.904], [0.616, 9.627, 6.266], [8.746, 8.259, 5.696], [7.395, 3.652, 1.229], [6.306, 9.881, 8.88], [1.109, 2.702, 9.017], [4.997, 7.976, 1.993]], "Si": [[8.45, 1.243, 3.726], [6.975, 10.398, 10.234], [6.0, 10.492, 7.376], [5.37, 6.639, 1.176], [1.517, 10.297, 1.287], [4.875, 4.338, 8.164], [4.763, 7.14, 9.009], [10.025, 9.544, 9.77], [3.052, 9.852, 3.781], [3.689, 1.14, 6.155], [2.15, 3.024, 7.786], [0.668, 5.351, 6.204], [6.207, 6.353, 6.617], [7.011, 4.547, 2.517], [1.739, 7.143, 3.96], [5.656, 9.385, 2.323], [2.223, 8.232, 10.073], [8.805, 3.917, 4.732], [7.207, 2.403, 8.539]], "Ti": [[9.082, 7.331, 7.371], [10.223, 9.167, 4.95]]}}, "structure_relaxed_by_dft": {"cubic_cell_side_angstrom": 10.598, "positions_angstrom": {"Al": [[6.111, 2.824, 4.794], [1.163, 2.649, 0.306], [10.006, 2.069, 9.063], [8.345, 2.319, 0.866], [2.336, 5.627, 1.127], [7.08, 8.55, 4.979]], "Mg": [[8.894, 9.771, 2.04], [1.324, 10.437, 7.829]], "O": [[4.402, 0.195, 7.285], [9.295, 10.478, 4.014], [4.607, 2.275, 5.585], [3.632, 3.306, 8.173], [8.343, 4.848, 3.423], [8.705, 2.883, 8.332], [1.777, 1.056, 0.518], [7.47, 3.657, 5.627], [0.044, 6.386, 7.292], [9.96, 2.428, 0.186], [7.713, 6.208, 7.342], [1.502, 4.173, 6.843], [9.38, 2.534, 4.189], [0.023, 9.695, 0.854], [7.079, 9.129, 3.248], [9.301, 8.355, 8.878], [0.294, 8.026, 3.846], [1.672, 6.716, 10.486], [2.982, 0.151, 5.076], [8.451, 9.802, 0.017], [4.068, 5.744, 1.11], [1.805, 4.029, 0.899], [9.989, 4.741, 5.422], [2.601, 9.111, 0.691], [5.358, 4.965, 6.742], [6.119, 3.549, 8.828], [10.165, 0.341, 8.873], [4.542, 10.214, 3.143], [6.517, 9.67, 6.163], [6.345, 6.995, 5.18], [1.822, 6.276, 2.638], [2.881, 8.291, 4.112], [1.824, 10.341, 2.82], [6.978, 1.348, 4.303], [1.648, 6.238, 5.253], [5.893, 3.826, 3.38], [8.446, 1.114, 2.104], [6.127, 10.219, 1.009], [5.742, 7.284, 10.308], [6.749, 1.348, 7.454], [4.312, 5.579, 9.014], [7.333, 1.483, 10.054], [1.06, 9.066, 9.252], [5.488, 7.434, 7.621], [2.265, 1.559, 6.987], [3.473, 8.102, 9.063], [6.613, 6.012, 1.886], [0.607, 9.588, 6.313], [8.745, 8.246, 5.764], [7.473, 3.687, 1.228], [6.302, 9.91, 8.91], [1.094, 2.682, 8.967], [5.011, 8.01, 2.046]], "Si": [[8.455, 1.286, 3.749], [6.989, 10.413, 10.267], [6.001, 10.497, 7.398], [5.327, 6.673, 1.195], [1.585, 10.243, 1.221], [4.868, 4.347, 8.168], [4.768, 7.138, 9.027], [10.027, 9.538, 9.792], [3.08, 9.849, 3.752], [3.684, 1.114, 6.138], [2.126, 3.025, 7.739], [0.652, 5.377, 6.164], [6.223, 6.355, 6.633], [7.01, 4.571, 2.5], [1.707, 7.161, 3.908], [5.7, 9.398, 2.367], [2.184, 8.133, 10.043], [8.756, 3.975, 4.724], [7.203, 2.407, 8.557]], "Ti": [[9.117, 7.317, 7.418], [10.193, 9.194, 5.01]]}}, "run_times": ["a learned potential's quench at 7 K/ps in LAMMPS, 4 melts to a run, 4 runs (398 to 401 atoms): 3,956 to 4,018 s each on 4 vCPUs (AMD EPYC).", "a learned potential's quench of 6 small cells in LAMMPS (82 atoms): 204 s on 4 vCPUs (AMD EPYC).", "r²SCAN relaxation, 6 runs (80 to 83 atoms): 20 to 87 s each on 16 vCPUs (AMD EPYC).", "r²SCAN single point, 6 runs (80 to 83 atoms): 7 to 14 s each on 16 vCPUs (AMD EPYC, Intel Xeon).", "HSE06 single point, 6 runs (80 to 83 atoms): 19 to 29 s each on 16 vCPUs (AMD EPYC, Intel Xeon)."]}